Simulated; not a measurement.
{"material": "A monolayer of PbSnSe₂ (Sn and Se above, Pb and Se below), of SnS's type, with 180° walls", "series": ["180° walls in monolayers of SnS's type, with X and Se above, Pb and Se below: the element X changes", "180° walls in monolayers of SnS's type, with Sn and Se above, X and Se below: the element X changes", "180° walls in monolayers of SnS's type, with Sn and X above, Pb and X below: the element X changes"], "method": "Plane-wave PAW DFT in VASP, with static nuclei and no spin or spin–orbit coupling, for a free-standing layer. The layer's type of structure is assumed, and it may never have been made in that form. Stripes of the two polarities, with two uncharged walls along the first lattice vector, are relaxed in r²SCAN+rVV10 and PBEsol, each on its own uniform layer's lattice, at 400 eV and 8×1 k-points in the wider cell. The starts aren't shaken, so a wall may be at a minimum or at the top of its barrier to motion, and no reconstruction was searched for. The FFT grids are set by hand, so that compared runs share them, and VASP warns wherever one is under its accurate size.", "definitions": "The layer has two puckered planes, in a rectangular cell of 4 atoms. Its polar shift is the metals' along x (armchair), against the chalcogens that they face across the layer. A wall's energy is half the stripes' over the uniform layer's in the same cell, per length, and is negative if stripes are preferred. It's a lone wall's only where the stripes reach nearly the whole uniform shift. Its width is twice the uniform shift over the steepest gradient between rows, and so can't be much under their spacing. This layer's rows alternate even with no walls, so for the width and the share each row's shift is scaled by its own uniform one. The share is then a mean over neighbouring rows.", "known_errors": ["These walls weren't checked against measurements. Their energy follows the depth of the polar well, which differs widely between the methods."], "doubts": ["Some of these results are doubtful; see the notes after them."], "walls that start on a row with an upper metal, in a period of 6 cells": {"the_stripes_vanish_in": ["PBEsol"], "energy_of_a_wall_meV_per_A": {"r²SCAN+rVV10": 13.81}, "share_of_the_uniform_shift_that_the_stripes_reach": {"r²SCAN+rVV10": 0.52}, "r²SCAN+rVV10": {"distance_between_walls_A": 12.9, "polar_shift_of_each_row_A": [0.0, 0.04, 0.159, 0.077, 0.159, 0.04, 0.0, -0.04, -0.159, -0.077, -0.159, -0.04], "polar_shifts_of_the_first_two_rows_with_no_walls_A": [0.246, 0.194]}}, "walls that start on a row with an upper metal, in a period of 10 cells": {"the_stripes_vanish_in": ["PBEsol"], "energy_of_a_wall_meV_per_A": {"r²SCAN+rVV10": 15.25}, "share_of_the_uniform_shift_that_the_stripes_reach": {"r²SCAN+rVV10": 0.87}, "r²SCAN+rVV10": {"distance_between_walls_A": 21.4, "polar_shift_of_each_row_A": [0.0, 0.06, 0.183, 0.135, 0.232, 0.157, 0.232, 0.135, 0.183, 0.06, 0.0, -0.06, -0.183, -0.135, -0.232, -0.157, -0.232, -0.135, -0.183, -0.06], "polar_shifts_of_the_first_two_rows_with_no_walls_A": [0.246, 0.194]}}, "walls that start between two rows, in a period of 6 cells": {"the_stripes_vanish_in": ["PBEsol"], "energy_of_a_wall_meV_per_A": {"r²SCAN+rVV10": 13.81}, "share_of_the_uniform_shift_that_the_stripes_reach": {"r²SCAN+rVV10": 0.52}, "r²SCAN+rVV10": {"distance_between_walls_A": 12.9, "polar_shift_of_each_row_A": [-0.061, 0.017, 0.123, 0.072, 0.173, 0.061, 0.061, -0.017, -0.123, -0.072, -0.173, -0.061], "polar_shifts_of_the_first_two_rows_with_no_walls_A": [0.246, 0.194]}}, "walls that start between two rows, in a period of 10 cells": {"the_stripes_vanish_in": ["PBEsol"], "energy_of_a_wall_meV_per_A": {"r²SCAN+rVV10": 15.23}, "share_of_the_uniform_shift_that_the_stripes_reach": {"r²SCAN+rVV10": 0.87}, "r²SCAN+rVV10": {"distance_between_walls_A": 21.4, "polar_shift_of_each_row_A": [-0.07, 0.025, 0.145, 0.12, 0.226, 0.157, 0.235, 0.147, 0.21, 0.09, 0.07, -0.025, -0.145, -0.12, -0.226, -0.157, -0.235, -0.147, -0.21, -0.09], "polar_shifts_of_the_first_two_rows_with_no_walls_A": [0.246, 0.194]}}, "walls that start on a row with a lower metal, in a period of 6 cells": {"the_stripes_vanish_in": ["PBEsol"], "energy_of_a_wall_meV_per_A": {"r²SCAN+rVV10": 13.8}, "share_of_the_uniform_shift_that_the_stripes_reach": {"r²SCAN+rVV10": 0.54}, "r²SCAN+rVV10": {"distance_between_walls_A": 12.9, "polar_shift_of_each_row_A": [-0.096, 0.0, 0.096, 0.07, 0.176, 0.07, 0.096, 0.0, -0.096, -0.07, -0.176, -0.07], "polar_shifts_of_the_first_two_rows_with_no_walls_A": [0.246, 0.194]}}, "walls that start on a row with a lower metal, in a period of 10 cells": {"the_stripes_vanish_in": ["PBEsol"], "energy_of_a_wall_meV_per_A": {"r²SCAN+rVV10": 15.22}, "share_of_the_uniform_shift_that_the_stripes_reach": {"r²SCAN+rVV10": 0.87}, "r²SCAN+rVV10": {"distance_between_walls_A": 21.4, "polar_shift_of_each_row_A": [-0.109, 0.0, 0.109, 0.107, 0.22, 0.153, 0.236, 0.153, 0.22, 0.107, 0.109, 0.0, -0.109, -0.107, -0.22, -0.153, -0.236, -0.153, -0.22, -0.107], "polar_shifts_of_the_first_two_rows_with_no_walls_A": [0.246, 0.194]}}, "lower_wall_in_the_wider_stripes": {"r²SCAN+rVV10": "too close to tell"}, "r²SCAN+rVV10_structure_of_the_wider_stripes_with_walls_on_a_row_with_a_lower_metal": {"cell_A": [[4.4032, 0.0, 0.0], [0.0, 42.8672, 0.0], [0.0, 0.0, 17.0]], "fractional_positions": {"Sn": "0.0156 0.0001 0.5825; 0.0734 0.0999 0.5825; 0.1034 0.1999 0.5838; 0.1082 0.3000 0.5844; 0.1034 0.4001 0.5838; 0.0734 0.5001 0.5825; 0.0156 0.5999 0.5825; 0.9857 0.6999 0.5838; 0.9808 0.8000 0.5844; 0.9857 0.9001 0.5838", "Pb": "0.5445 0.0500 0.4163; 0.5649 0.1500 0.4165; 0.5766 0.2500 0.4168; 0.5766 0.3500 0.4168; 0.5649 0.4500 0.4165; 0.5445 0.5500 0.4163; 0.5242 0.6500 0.4165; 0.5125 0.7500 0.4168; 0.5125 0.8500 0.4168; 0.5242 0.9500 0.4165", "Se": "0.5445 0.0500 0.5786; 0.0405 0.0000 0.4238; 0.5407 0.1496 0.5789; 0.0486 0.1000 0.4238; 0.5418 0.2499 0.5794; 0.0534 0.2000 0.4252; 0.5418 0.3501 0.5794; 0.0547 0.3000 0.4257; 0.5407 0.4504 0.5789; 0.0534 0.4000 0.4252; 0.5445 0.5500 0.5786; 0.0486 0.5000 0.4238; 0.5484 0.6496 0.5789; 0.0405 0.6000 0.4238; 0.5473 0.7499 0.5794; 0.0356 0.7000 0.4252; 0.5473 0.8501 0.5794; 0.0344 0.8000 0.4257; 0.5484 0.9504 0.5789; 0.0356 0.9000 0.4252"}}, "notes_on_the_results": {"doubts": ["In PBEsol even the wider stripes vanish as they relax, so no wall is given. Stripes that were wider still might survive.", "In r²SCAN+rVV10 even the wider stripes stay under 90% of the uniform shift, so the walls overlap. Their energy then isn't a lone wall's, and no width is given.", "No result for LDA: The layer has no polar well, and so no wall."]}, "run_times": ["r²SCAN+rVV10 relaxation in VASP, 2 runs (4 atoms): 621 to 753 s each on 16 vCPUs (AMD EPYC, Intel Xeon).", "r²SCAN+rVV10 relaxation in VASP, 2 runs (4 atoms): 302 to 305 s each on 8 vCPUs (AMD EPYC, Intel Xeon).", "r²SCAN+rVV10 relaxation in VASP, 14 runs (24 to 40 atoms): 725 to 4,687 s each on 32 vCPUs (AMD EPYC, Intel Xeon).", "PBEsol relaxation in VASP, 3 runs (4 atoms): 87 to 548 s each on 8 vCPUs (AMD EPYC).", "PBEsol relaxation in VASP, 12 runs (24 to 40 atoms): 182 to 1,914 s each on 32 vCPUs (AMD EPYC, Intel Xeon).", "LDA relaxation in VASP, 2 runs (4 atoms): 67 to 402 s each on 8 vCPUs (AMD EPYC, Intel Xeon)."]}